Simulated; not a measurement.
{"series": "Thermal ALD on W(110) from W(CO)6", "what_changes": "the co-reactant", "about": "These values are gathered from the members' own records, and the series may have further members that aren't given here. A pair of members is compared in the methods that have both. The methods disagree on it if two put it in opposite orders, each by more than any stated margin, and it's otherwise too close to tell if one is within that margin. Signs are counted likewise. A percentage is null where the mean size is within the margin. Agreement between methods doesn't show that they're right.", "quantities": [{"quantity": "the lowest temperature at which the film grows, limited or not, in K", "methods_and_checks": ["Our own mean-field simulations of thermal ALD on one face of the film, every 25 °C from 50 to 650 °C, with rate constants from plane-wave DFT: rev-vdW-DF2's structures and vibrations, and each functional's single points. Doses are 10 Pa of the precursor for 2 s and 100 Pa of each co-reactant for 10 s. optB88-vdW is close kin to rev-vdW-DF2, and RPBE has no dispersion, which can give a molecule a false barrier to landing. The model has only the film's own surface and buries free carbon only where a quantity says so, so it can miss the decomposition that ends a real window. It assumes that by-products never return, so that an uphill cycle can run, that a dose of Si or B limits itself, and that just one layer of a compound film can react in a cycle, and mixes freely. It also assumes that H and a co-reactant's own species don't crowd the precursor's, though in DFT's layers they do. Many windows rest on that, so a note gives rev-vdW-DF2's value with shared crowding where it differs. Each cycle has its own list of steps, whose choice can change a carbon-bearing precursor's growth hundreds of times, and decide whether there is any. A full layer can jam, since a step's products need their whole size in it, which can give a false lack of growth. Growth can be very sensitive to those sizes: making one residue 7% smaller cut one cycle's a hundredfold, and giving fragments that differ only in H their own sizes, in place of one, moved some onsets by over 200 K, in several functionals alike. Growth counts as the film's where it's near its composition, the precursor doesn't go on depositing with its residues, and no one foreign solid stays favoured, with over one atom a nm² of its foreign elements on the face, through all the doses (in unlimited growth, the precursor's) of the last cycle, or of most of the last ones where they swing. One usually is after some dose, so a real film may be impure. Growth doesn't count as self-limited where a longer dose of the precursor, or of a co-reactant with Al or Zn, was found to raise the deposit steeply, to several layers. All four functionals put every checked deposition from a halide, a carbonyl or RuO4 too far uphill, by about half of its enthalpy's mean size, so a lack of growth, or etching, may be false even where they agree. This model missed our pass mark against published processes (70% of each outcome right, and temperatures within 50 K, better than guessing their median and 75% in order). So did an earlier version, whose cases guided its changes. It ran at its own doses, on flat faces, and is fitted to no case, but wasn't built blind to any. Growth counted, self-limited or not, at any temperature that the paper tried, unless one foreign solid stayed favoured. The figures are rev-vdW-DF2's. Its new cases are too few for a pass. Of 6 processes that grew the metal, it grew it in 3, but all of those are just old cases with one more dose. In 6 that grew an oxide or a nitride, it grew no metal, but nothing else either. For 7 precursors, its temperatures of decomposition were a mean 219 K from the published ones (42% of the absolute temperature; +162 K with its sign), or 120 K (23%; +40 K) if their carbon can become graphite, against 85 K for guessing their median. Many of the published ones are only upper bounds, and one is disputed. On the old cases, which are no test of the changes, it grew the metal in 19 of the 24 that did (RPBE in 4, and rev-vdW-DF2 in 2 if every adsorbate crowds every other), and wrongly in 3 of the 11 that didn't. It was off by 78 K (16%; +58 K) in 18 lowest reported temperatures of growth, against 47 K for guessing, and by 267 K (50%; +255 K) in 8 of decomposition, or 126 K (24%; +37 K) with graphite, against 86 K. Temperatures outside 50 to 650 °C count as those ends, and without graphite 9 of the 15 precursors didn't decompose below 650 °C. Most of the processes that grew the metal burn the ligands of Ru, Rh or Ir, and none confirms the model's growth from a chloride, or of a silicide or an aluminide. The model also missed our pass mark on published processes for Co, Cu, Ni, Pt, W and four nitrides, with no silicide or aluminide among them. They were listed beforehand, but the model was then changed after runs on closely related cycles, and a few weren't calculated. In rev-vdW-DF2 it grew the metal in 13 of 15 that did (7 if every adsorbate crowds every other, and 4 in RPBE), though two of those were only a Cu precursor's own decomposition. The count stayed at 13 until more of nitrogen's steps were added, which made it 14, but that came after these results had been seen, so the gain is no test. It grew the metal in just 2 of 12 more that had been set aside as poorer tests. It grew a conducting nitride in 2 of 10 that did, and only from 450 °C. Of 28 that gave an oxide, another nitride or nothing, it wrongly grew the conductor in 11 (4 with that crowding), and nothing in 14. With O₂ or O₃ as the only co-reactant, all 12 processes of Co, Cu, Ni and W really gave oxides, but it gave the metal in 7. It was off by a mean 122 K (23% of the absolute temperature; +89 K with its sign) in 11 lowest reported temperatures of growth, most of all on the nitrides, against 79 K for guessing their median. In 11 temperatures of decomposition, many only bounds and none on Cu or Ni, it was off by 264 K (51%; +264 K), or 135 K (26%; +84 K) with graphite, against 66 K. Those figures count as 650 °C the 2 that didn't grow below that, and the 7 that didn't decompose (1 with graphite)."], "members": [{"member": "(CH3)2NNH2", "note": "None up to 923 K in rev-vdW-DF2, r²SCAN+rVV10, optB88-vdW and RPBE. The precursor's carbon has no sink in the model's main runs, so any that stays shuts the face, and limits the growth by assumption. A lack of deposition by the precursor alone, or a window's upper end, is therefore no sign that it's stable. In the other limit, if its carbon can also become graphite with no barrier, which may be too easy, the precursor alone still stops up to 650 °C in rev-vdW-DF2. Other residues, or fragments that don't reach bare C, can still shut the face, so that is no sign of stability either."}, {"member": "(CH3)3CNH2", "note": "None up to 923 K in rev-vdW-DF2, r²SCAN+rVV10, optB88-vdW and RPBE. The precursor's carbon has no sink in the model's main runs, so any that stays shuts the face, and limits the growth by assumption. A lack of deposition by the precursor alone, or a window's upper end, is therefore no sign that it's stable. In the other limit, if its carbon can also become graphite with no barrier, which may be too easy, the precursor alone still stops up to 650 °C in rev-vdW-DF2. Other residues, or fragments that don't reach bare C, can still shut the face, so that is no sign of stability either."}, {"member": "CH3CH(CH3)OH", "note": "None up to 923 K in rev-vdW-DF2, r²SCAN+rVV10, optB88-vdW and RPBE. The precursor's carbon has no sink in the model's main runs, so any that stays shuts the face, and limits the growth by assumption. A lack of deposition by the precursor alone, or a window's upper end, is therefore no sign that it's stable. In the other limit, if its carbon can also become graphite with no barrier, which may be too easy, the precursor alone still stops up to 650 °C in rev-vdW-DF2. Other residues, or fragments that don't reach bare C, can still shut the face, so that is no sign of stability either."}, {"member": "CH3CH2I and then H2", "note": "None up to 923 K in rev-vdW-DF2, r²SCAN+rVV10, optB88-vdW and RPBE. The precursor's carbon has no sink in the model's main runs, so any that stays shuts the face, and limits the growth by assumption. A lack of deposition by the precursor alone, or a window's upper end, is therefore no sign that it's stable. In the other limit, if its carbon can also become graphite with no barrier, which may be too easy, the precursor alone still stops up to 650 °C in rev-vdW-DF2. Other residues, or fragments that don't reach bare C, can still shut the face, so that is no sign of stability either."}, {"member": "CH3CH2OH", "note": "None up to 923 K in rev-vdW-DF2, r²SCAN+rVV10, optB88-vdW and RPBE. The precursor's carbon has no sink in the model's main runs, so any that stays shuts the face, and limits the growth by assumption. A lack of deposition by the precursor alone, or a window's upper end, is therefore no sign that it's stable. In the other limit, if its carbon can also become graphite with no barrier, which may be too easy, the precursor alone still stops up to 650 °C in rev-vdW-DF2. Other residues, or fragments that don't reach bare C, can still shut the face, so that is no sign of stability either."}, {"member": "CH3OH", "note": "None up to 923 K in rev-vdW-DF2, r²SCAN+rVV10, optB88-vdW and RPBE. The precursor's carbon has no sink in the model's main runs, so any that stays shuts the face, and limits the growth by assumption. A lack of deposition by the precursor alone, or a window's upper end, is therefore no sign that it's stable. In the other limit, if its carbon can also become graphite with no barrier, which may be too easy, the precursor alone still stops up to 650 °C in rev-vdW-DF2. Other residues, or fragments that don't reach bare C, can still shut the face, so that is no sign of stability either. Near or below the simulated amounts of O*, DFT's layers rebuild the face or react, so their saturation is unsure, and a real face may go on reacting."}, {"member": "H2", "note": "None up to 923 K in rev-vdW-DF2, r²SCAN+rVV10, optB88-vdW and RPBE. The precursor's carbon has no sink in the model's main runs, so any that stays shuts the face, and limits the growth by assumption. A lack of deposition by the precursor alone, or a window's upper end, is therefore no sign that it's stable. In the other limit, if its carbon can also become graphite with no barrier, which may be too easy, the precursor alone still stops up to 650 °C in rev-vdW-DF2. Other residues, or fragments that don't reach bare C, can still shut the face, so that is no sign of stability either."}, {"member": "H2O", "note": "None up to 923 K in RPBE. With shared crowding, none. The cycles already deposit from 623 K in rev-vdW-DF2 (solid W17O47), 673 K in r²SCAN+rVV10 (solid W17O47) and 623 K in optB88-vdW (solid W17O47), and only the favouring of that solid keeps this from counting. How much of it would form wasn't calculated. The precursor's carbon has no sink in the model's main runs, so any that stays shuts the face, and limits the growth by assumption. A lack of deposition by the precursor alone, or a window's upper end, is therefore no sign that it's stable. In the other limit, if its carbon can also become graphite with no barrier, which may be too easy, the precursor alone still stops up to 650 °C in rev-vdW-DF2. Other residues, or fragments that don't reach bare C, can still shut the face, so that is no sign of stability either. Near or below the simulated amounts of O*, DFT's layers rebuild the face or react, so their saturation is unsure, and a real face may go on reacting.", "rev-vdW-DF2": 773.0, "r²SCAN+rVV10": 823.0, "optB88-vdW": 823.0}, {"member": "H2O2", "note": "None up to 923 K in RPBE. With shared crowding, none. The cycles already deposit from 398 K in rev-vdW-DF2 (solid W17O47), 423 K in r²SCAN+rVV10 (solid W17O47) and 348 K in optB88-vdW (solid W17O47), and only the favouring of that solid keeps this from counting. How much of it would form wasn't calculated. The precursor's carbon has no sink in the model's main runs, so any that stays shuts the face, and limits the growth by assumption. A lack of deposition by the precursor alone, or a window's upper end, is therefore no sign that it's stable. In the other limit, if its carbon can also become graphite with no barrier, which may be too easy, the precursor alone still stops up to 650 °C in rev-vdW-DF2. Other residues, or fragments that don't reach bare C, can still shut the face, so that is no sign of stability either. Growth counts as self-limited at 625 to 650 °C in optB88-vdW, but may not be saturated, since at up to 100 K less the deposit rises steeply with a longer dose. Near or below the simulated amounts of O*, DFT's layers rebuild the face or react, so their saturation is unsure, and a real face may go on reacting.", "rev-vdW-DF2": 698.0, "r²SCAN+rVV10": 698.0, "optB88-vdW": 648.0}, {"member": "HCHO", "note": "None up to 923 K in rev-vdW-DF2, r²SCAN+rVV10, optB88-vdW and RPBE. In r²SCAN+rVV10 it may lie at a temperature above 673 K whose equations couldn't be integrated. The precursor's carbon has no sink in the model's main runs, so any that stays shuts the face, and limits the growth by assumption. A lack of deposition by the precursor alone, or a window's upper end, is therefore no sign that it's stable. In the other limit, if its carbon can also become graphite with no barrier, which may be too easy, the precursor alone still stops up to 650 °C in rev-vdW-DF2. Other residues, or fragments that don't reach bare C, can still shut the face, so that is no sign of stability either. In rev-vdW-DF2, r²SCAN+rVV10 and optB88-vdW the equations couldn't be integrated at some temperatures up to 400 °C, which count as giving no growth. Near or below the simulated amounts of O*, DFT's layers rebuild the face or react, so their saturation is unsure, and a real face may go on reacting."}, {"member": "HCOOH", "note": "None up to 923 K in RPBE. With shared crowding, none. The cycles already deposit from 523 K in rev-vdW-DF2 (solid W17O47), 548 K in r²SCAN+rVV10 (solid W17O47) and 573 K in optB88-vdW (solid W17O47), and only the favouring of that solid keeps this from counting. How much of it would form wasn't calculated. The precursor's carbon has no sink in the model's main runs, so any that stays shuts the face, and limits the growth by assumption. A lack of deposition by the precursor alone, or a window's upper end, is therefore no sign that it's stable. In the other limit, if its carbon can also become graphite with no barrier, which may be too easy, the precursor alone still stops up to 650 °C in rev-vdW-DF2. Other residues, or fragments that don't reach bare C, can still shut the face, so that is no sign of stability either. Near or below the simulated amounts of O*, DFT's layers rebuild the face or react, so their saturation is unsure, and a real face may go on reacting.", "rev-vdW-DF2": 773.0, "r²SCAN+rVV10": 823.0, "optB88-vdW": 823.0}, {"member": "HI and then H2", "note": "None up to 923 K in rev-vdW-DF2, r²SCAN+rVV10, optB88-vdW and RPBE. The precursor's carbon has no sink in the model's main runs, so any that stays shuts the face, and limits the growth by assumption. A lack of deposition by the precursor alone, or a window's upper end, is therefore no sign that it's stable. In the other limit, if its carbon can also become graphite with no barrier, which may be too easy, the precursor alone still stops up to 650 °C in rev-vdW-DF2. Other residues, or fragments that don't reach bare C, can still shut the face, so that is no sign of stability either."}, {"member": "N2H4", "note": "None up to 923 K in rev-vdW-DF2, r²SCAN+rVV10, optB88-vdW and RPBE. The precursor's carbon has no sink in the model's main runs, so any that stays shuts the face, and limits the growth by assumption. A lack of deposition by the precursor alone, or a window's upper end, is therefore no sign that it's stable. In the other limit, if its carbon can also become graphite with no barrier, which may be too easy, the precursor alone still stops up to 650 °C in rev-vdW-DF2. Other residues, or fragments that don't reach bare C, can still shut the face, so that is no sign of stability either. Near or below the simulated amounts of NH* and N*, DFT's layers rebuild the face or react, so their saturation is unsure, and a real face may go on reacting."}, {"member": "N2O", "note": "None up to 923 K in RPBE. With shared crowding, none. The cycles already deposit from 398 K in rev-vdW-DF2 (solid W17O47), 423 K in r²SCAN+rVV10 (solid W17O47) and 348 K in optB88-vdW (solid W17O47), and only the favouring of that solid keeps this from counting. How much of it would form wasn't calculated. At 300 °C rev-vdW-DF2 favours solid WC after W(CO)6, by 0.21 eV an atom; and W17O47 after N2O, by 1.74 eV an atom. The model keeps such atoms on top, for another dose to remove, so a real film may be less pure, or that solid. The precursor's carbon has no sink in the model's main runs, so any that stays shuts the face, and limits the growth by assumption. A lack of deposition by the precursor alone, or a window's upper end, is therefore no sign that it's stable. In the other limit, if its carbon can also become graphite with no barrier, which may be too easy, the precursor alone still stops up to 650 °C in rev-vdW-DF2. Other residues, or fragments that don't reach bare C, can still shut the face, so that is no sign of stability either. Growth counts as self-limited at 650 °C in rev-vdW-DF2; 650 °C in optB88-vdW, but may not be saturated, since at up to 100 K less the deposit rises steeply with a longer dose. Near or below the simulated amounts of O*, DFT's layers rebuild the face or react, so their saturation is unsure, and a real face may go on reacting.", "rev-vdW-DF2": 523.0, "r²SCAN+rVV10": 623.0, "optB88-vdW": 648.0}, {"member": "NH3", "note": "None up to 923 K in rev-vdW-DF2, r²SCAN+rVV10, optB88-vdW and RPBE. The precursor's carbon has no sink in the model's main runs, so any that stays shuts the face, and limits the growth by assumption. A lack of deposition by the precursor alone, or a window's upper end, is therefore no sign that it's stable. In the other limit, if its carbon can also become graphite with no barrier, which may be too easy, the precursor alone still stops up to 650 °C in rev-vdW-DF2. Other residues, or fragments that don't reach bare C, can still shut the face, so that is no sign of stability either. Near or below the simulated amounts of NH* and N*, DFT's layers rebuild the face or react, so their saturation is unsure, and a real face may go on reacting."}, {"member": "NH3 and then H2", "note": "None up to 923 K in rev-vdW-DF2, r²SCAN+rVV10, optB88-vdW and RPBE. The precursor's carbon has no sink in the model's main runs, so any that stays shuts the face, and limits the growth by assumption. A lack of deposition by the precursor alone, or a window's upper end, is therefore no sign that it's stable. In the other limit, if its carbon can also become graphite with no barrier, which may be too easy, the precursor alone still stops up to 650 °C in rev-vdW-DF2. Other residues, or fragments that don't reach bare C, can still shut the face, so that is no sign of stability either. Near or below the simulated amounts of NH* and N*, DFT's layers rebuild the face or react, so their saturation is unsure, and a real face may go on reacting."}, {"member": "O2", "note": "None up to 923 K in RPBE. With shared crowding, none. The cycles already deposit from 398 K in rev-vdW-DF2 (solid W17O47), 423 K in r²SCAN+rVV10 (solid W17O47) and 348 K in optB88-vdW (solid W17O47), and only the favouring of that solid keeps this from counting. How much of it would form wasn't calculated. With O2 or O3 alone, all 12 checked published processes of Co, Cu, Ni and W gave oxides, which can't grow in these cycles, so the growth of metallic W is probably false. The precursor's carbon has no sink in the model's main runs, so any that stays shuts the face, and limits the growth by assumption. A lack of deposition by the precursor alone, or a window's upper end, is therefore no sign that it's stable. In the other limit, if its carbon can also become graphite with no barrier, which may be too easy, the precursor alone still stops up to 650 °C in rev-vdW-DF2. Other residues, or fragments that don't reach bare C, can still shut the face, so that is no sign of stability either. Growth counts as self-limited at 625 to 650 °C in optB88-vdW, but may not be saturated, since at up to 100 K less the deposit rises steeply with a longer dose. Near or below the simulated amounts of O*, DFT's layers rebuild the face or react, so their saturation is unsure, and a real face may go on reacting.", "rev-vdW-DF2": 698.0, "r²SCAN+rVV10": 698.0, "optB88-vdW": 648.0}, {"member": "O2 and then CH3OH", "note": "None up to 923 K in RPBE. With shared crowding, none. At 325 °C rev-vdW-DF2 favours solid WC after W(CO)6, by 0.35 eV an atom; and W17O47 after O2, by 1.73 eV an atom; and WC after CH3OH, by 0.37 eV an atom. The model keeps such atoms on top, for another dose to remove, so a real film may be less pure, or that solid. At 575 to 650 °C in optB88-vdW the deposit rises in step with the precursor's dose, though the precursor alone deposits almost nothing. That run has only the shared steps, and may crowd the precursor's own O, N or Si differently, so either result may be false. The precursor's carbon has no sink in the model's main runs, so any that stays shuts the face, and limits the growth by assumption. A lack of deposition by the precursor alone, or a window's upper end, is therefore no sign that it's stable. In the other limit, if its carbon can also become graphite with no barrier, which may be too easy, the precursor alone still stops up to 650 °C in rev-vdW-DF2. Other residues, or fragments that don't reach bare C, can still shut the face, so that is no sign of stability either. Near or below the simulated amounts of O*, DFT's layers rebuild the face or react, so their saturation is unsure, and a real face may go on reacting.", "rev-vdW-DF2": 523.0, "r²SCAN+rVV10": 423.0, "optB88-vdW": 373.0}, {"member": "O2 and then H2", "note": "None up to 923 K in RPBE. With shared crowding, none. The cycles already deposit from 398 K in rev-vdW-DF2 (solid W17O47), 423 K in r²SCAN+rVV10 (solid W17O47) and 348 K in optB88-vdW (solid W17O47), and only the favouring of that solid keeps this from counting. How much of it would form wasn't calculated. The precursor's carbon has no sink in the model's main runs, so any that stays shuts the face, and limits the growth by assumption. A lack of deposition by the precursor alone, or a window's upper end, is therefore no sign that it's stable. In the other limit, if its carbon can also become graphite with no barrier, which may be too easy, the precursor alone still stops up to 650 °C in rev-vdW-DF2. Other residues, or fragments that don't reach bare C, can still shut the face, so that is no sign of stability either. Growth counts as self-limited at 625 to 650 °C in optB88-vdW, but may not be saturated, since at up to 100 K less the deposit rises steeply with a longer dose. Near or below the simulated amounts of O*, DFT's layers rebuild the face or react, so their saturation is unsure, and a real face may go on reacting.", "rev-vdW-DF2": 698.0, "r²SCAN+rVV10": 698.0, "optB88-vdW": 648.0}, {"member": "O2 and then NH3", "note": "None up to 923 K in RPBE. With shared crowding, none. The cycles already deposit from 398 K in rev-vdW-DF2 (solid W17O47), 423 K in r²SCAN+rVV10 (solid W17O47) and 348 K in optB88-vdW (solid W17O47), and only the favouring of that solid keeps this from counting. How much of it would form wasn't calculated. The precursor's carbon has no sink in the model's main runs, so any that stays shuts the face, and limits the growth by assumption. A lack of deposition by the precursor alone, or a window's upper end, is therefore no sign that it's stable. In the other limit, if its carbon can also become graphite with no barrier, which may be too easy, the precursor alone still stops up to 650 °C in rev-vdW-DF2. Other residues, or fragments that don't reach bare C, can still shut the face, so that is no sign of stability either. Growth counts as self-limited at 625 to 650 °C in optB88-vdW, but may not be saturated, since at up to 100 K less the deposit rises steeply with a longer dose. Near or below the simulated amounts of O*, DFT's layers rebuild the face or react, so their saturation is unsure, and a real face may go on reacting.", "rev-vdW-DF2": 698.0, "r²SCAN+rVV10": 698.0, "optB88-vdW": 648.0}, {"member": "O3", "note": "None up to 923 K in RPBE. With shared crowding, none. The cycles already deposit from 398 K in rev-vdW-DF2 (solid W17O47), 423 K in r²SCAN+rVV10 (solid W17O47) and 348 K in optB88-vdW (solid W17O47), and only the favouring of that solid keeps this from counting. How much of it would form wasn't calculated. With O2 or O3 alone, all 12 checked published processes of Co, Cu, Ni and W gave oxides, which can't grow in these cycles, so the growth of metallic W is probably false. The precursor's carbon has no sink in the model's main runs, so any that stays shuts the face, and limits the growth by assumption. A lack of deposition by the precursor alone, or a window's upper end, is therefore no sign that it's stable. In the other limit, if its carbon can also become graphite with no barrier, which may be too easy, the precursor alone still stops up to 650 °C in rev-vdW-DF2. Other residues, or fragments that don't reach bare C, can still shut the face, so that is no sign of stability either. Growth counts as self-limited at 625 to 650 °C in optB88-vdW, but may not be saturated, since at up to 100 K less the deposit rises steeply with a longer dose. Near or below the simulated amounts of O*, DFT's layers rebuild the face or react, so their saturation is unsure, and a real face may go on reacting.", "rev-vdW-DF2": 698.0, "r²SCAN+rVV10": 698.0, "optB88-vdW": 648.0}, {"member": "O3 and then H2", "note": "None up to 923 K in RPBE. With shared crowding, none. The cycles already deposit from 398 K in rev-vdW-DF2 (solid W17O47), 423 K in r²SCAN+rVV10 (solid W17O47) and 348 K in optB88-vdW (solid W17O47), and only the favouring of that solid keeps this from counting. How much of it would form wasn't calculated. The precursor's carbon has no sink in the model's main runs, so any that stays shuts the face, and limits the growth by assumption. A lack of deposition by the precursor alone, or a window's upper end, is therefore no sign that it's stable. In the other limit, if its carbon can also become graphite with no barrier, which may be too easy, the precursor alone still stops up to 650 °C in rev-vdW-DF2. Other residues, or fragments that don't reach bare C, can still shut the face, so that is no sign of stability either. Growth counts as self-limited at 625 to 650 °C in optB88-vdW, but may not be saturated, since at up to 100 K less the deposit rises steeply with a longer dose. Near or below the simulated amounts of O*, DFT's layers rebuild the face or react, so their saturation is unsure, and a real face may go on reacting.", "rev-vdW-DF2": 698.0, "r²SCAN+rVV10": 698.0, "optB88-vdW": 648.0}, {"member": "chd", "note": "None up to 923 K in rev-vdW-DF2, r²SCAN+rVV10, optB88-vdW and RPBE. The precursor's carbon has no sink in the model's main runs, so any that stays shuts the face, and limits the growth by assumption. A lack of deposition by the precursor alone, or a window's upper end, is therefore no sign that it's stable. In the other limit, if its carbon can also become graphite with no barrier, which may be too easy, the precursor alone still stops up to 650 °C in rev-vdW-DF2. Other residues, or fragments that don't reach bare C, can still shut the face, so that is no sign of stability either."}], "agreement": {"margin": 25.0, "all methods": {"on_each_member's_sign": {"agree": 10, "disagree": 0}, "on_each_pair's_order": {"agree": 22, "disagree": 0, "too_close_to_tell": 23}}, "r²SCAN+rVV10 against rev-vdW-DF2": {"on_each_member's_sign": {"agree": 10, "disagree": 0}, "on_each_pair's_order": {"agree": 28, "disagree": 0, "too_close_to_tell": 17}, "mean_difference": 10.0, "mean_absolute_difference_as_percent_of_the_mean_size": 4.4, "mean_absolute_difference_in_changes_between_members_as_percent_of_their_mean_size": 60.0}, "optB88-vdW against rev-vdW-DF2": {"on_each_member's_sign": {"agree": 10, "disagree": 0}, "on_each_pair's_order": {"agree": 22, "disagree": 0, "too_close_to_tell": 23}, "mean_difference": -22.5, "mean_absolute_difference_as_percent_of_the_mean_size": 10.0, "mean_absolute_difference_in_changes_between_members_as_percent_of_their_mean_size": 91.9}}}, {"quantity": "the width of the film's window of self-limited growth up to 400 °C, in K (25 for each temperature in it)", "methods_and_checks": ["Our own mean-field simulations of thermal ALD on one face of the film, every 25 °C from 50 to 650 °C, with rate constants from plane-wave DFT: rev-vdW-DF2's structures and vibrations, and each functional's single points. Doses are 10 Pa of the precursor for 2 s and 100 Pa of each co-reactant for 10 s. optB88-vdW is close kin to rev-vdW-DF2, and RPBE has no dispersion, which can give a molecule a false barrier to landing. The model has only the film's own surface and buries free carbon only where a quantity says so, so it can miss the decomposition that ends a real window. It assumes that by-products never return, so that an uphill cycle can run, that a dose of Si or B limits itself, and that just one layer of a compound film can react in a cycle, and mixes freely. It also assumes that H and a co-reactant's own species don't crowd the precursor's, though in DFT's layers they do. Many windows rest on that, so a note gives rev-vdW-DF2's value with shared crowding where it differs. Each cycle has its own list of steps, whose choice can change a carbon-bearing precursor's growth hundreds of times, and decide whether there is any. A full layer can jam, since a step's products need their whole size in it, which can give a false lack of growth. Growth can be very sensitive to those sizes: making one residue 7% smaller cut one cycle's a hundredfold, and giving fragments that differ only in H their own sizes, in place of one, moved some onsets by over 200 K, in several functionals alike. Growth counts as the film's where it's near its composition, the precursor doesn't go on depositing with its residues, and no one foreign solid stays favoured, with over one atom a nm² of its foreign elements on the face, through all the doses (in unlimited growth, the precursor's) of the last cycle, or of most of the last ones where they swing. One usually is after some dose, so a real film may be impure. Growth doesn't count as self-limited where a longer dose of the precursor, or of a co-reactant with Al or Zn, was found to raise the deposit steeply, to several layers. All four functionals put every checked deposition from a halide, a carbonyl or RuO4 too far uphill, by about half of its enthalpy's mean size, so a lack of growth, or etching, may be false even where they agree. This model missed our pass mark against published processes (70% of each outcome right, and temperatures within 50 K, better than guessing their median and 75% in order). So did an earlier version, whose cases guided its changes. It ran at its own doses, on flat faces, and is fitted to no case, but wasn't built blind to any. Growth counted, self-limited or not, at any temperature that the paper tried, unless one foreign solid stayed favoured. The figures are rev-vdW-DF2's. Its new cases are too few for a pass. Of 6 processes that grew the metal, it grew it in 3, but all of those are just old cases with one more dose. In 6 that grew an oxide or a nitride, it grew no metal, but nothing else either. For 7 precursors, its temperatures of decomposition were a mean 219 K from the published ones (42% of the absolute temperature; +162 K with its sign), or 120 K (23%; +40 K) if their carbon can become graphite, against 85 K for guessing their median. Many of the published ones are only upper bounds, and one is disputed. On the old cases, which are no test of the changes, it grew the metal in 19 of the 24 that did (RPBE in 4, and rev-vdW-DF2 in 2 if every adsorbate crowds every other), and wrongly in 3 of the 11 that didn't. It was off by 78 K (16%; +58 K) in 18 lowest reported temperatures of growth, against 47 K for guessing, and by 267 K (50%; +255 K) in 8 of decomposition, or 126 K (24%; +37 K) with graphite, against 86 K. Temperatures outside 50 to 650 °C count as those ends, and without graphite 9 of the 15 precursors didn't decompose below 650 °C. Most of the processes that grew the metal burn the ligands of Ru, Rh or Ir, and none confirms the model's growth from a chloride, or of a silicide or an aluminide. The model also missed our pass mark on published processes for Co, Cu, Ni, Pt, W and four nitrides, with no silicide or aluminide among them. They were listed beforehand, but the model was then changed after runs on closely related cycles, and a few weren't calculated. In rev-vdW-DF2 it grew the metal in 13 of 15 that did (7 if every adsorbate crowds every other, and 4 in RPBE), though two of those were only a Cu precursor's own decomposition. The count stayed at 13 until more of nitrogen's steps were added, which made it 14, but that came after these results had been seen, so the gain is no test. It grew the metal in just 2 of 12 more that had been set aside as poorer tests. It grew a conducting nitride in 2 of 10 that did, and only from 450 °C. Of 28 that gave an oxide, another nitride or nothing, it wrongly grew the conductor in 11 (4 with that crowding), and nothing in 14. With O₂ or O₃ as the only co-reactant, all 12 processes of Co, Cu, Ni and W really gave oxides, but it gave the metal in 7. It was off by a mean 122 K (23% of the absolute temperature; +89 K with its sign) in 11 lowest reported temperatures of growth, most of all on the nitrides, against 79 K for guessing their median. In 11 temperatures of decomposition, many only bounds and none on Cu or Ni, it was off by 264 K (51%; +264 K), or 135 K (26%; +84 K) with graphite, against 66 K. Those figures count as 650 °C the 2 that didn't grow below that, and the 7 that didn't decompose (1 with graphite)."], "members": [{"member": "(CH3)2NNH2", "note": "The precursor's carbon has no sink in the model's main runs, so any that stays shuts the face, and limits the growth by assumption. A lack of deposition by the precursor alone, or a window's upper end, is therefore no sign that it's stable. In the other limit, if its carbon can also become graphite with no barrier, which may be too easy, the precursor alone still stops up to 650 °C in rev-vdW-DF2. Other residues, or fragments that don't reach bare C, can still shut the face, so that is no sign of stability either.", "rev-vdW-DF2": 0.0, "r²SCAN+rVV10": 0.0, "optB88-vdW": 0.0, "RPBE": 0.0}, {"member": "(CH3)3CNH2", "note": "The precursor's carbon has no sink in the model's main runs, so any that stays shuts the face, and limits the growth by assumption. A lack of deposition by the precursor alone, or a window's upper end, is therefore no sign that it's stable. In the other limit, if its carbon can also become graphite with no barrier, which may be too easy, the precursor alone still stops up to 650 °C in rev-vdW-DF2. Other residues, or fragments that don't reach bare C, can still shut the face, so that is no sign of stability either.", "rev-vdW-DF2": 0.0, "r²SCAN+rVV10": 0.0, "optB88-vdW": 0.0, "RPBE": 0.0}, {"member": "CH3CH(CH3)OH", "note": "The precursor's carbon has no sink in the model's main runs, so any that stays shuts the face, and limits the growth by assumption. A lack of deposition by the precursor alone, or a window's upper end, is therefore no sign that it's stable. In the other limit, if its carbon can also become graphite with no barrier, which may be too easy, the precursor alone still stops up to 650 °C in rev-vdW-DF2. Other residues, or fragments that don't reach bare C, can still shut the face, so that is no sign of stability either.", "rev-vdW-DF2": 0.0, "r²SCAN+rVV10": 0.0, "optB88-vdW": 0.0, "RPBE": 0.0}, {"member": "CH3CH2I and then H2", "note": "The precursor's carbon has no sink in the model's main runs, so any that stays shuts the face, and limits the growth by assumption. A lack of deposition by the precursor alone, or a window's upper end, is therefore no sign that it's stable. In the other limit, if its carbon can also become graphite with no barrier, which may be too easy, the precursor alone still stops up to 650 °C in rev-vdW-DF2. Other residues, or fragments that don't reach bare C, can still shut the face, so that is no sign of stability either.", "rev-vdW-DF2": 0.0, "r²SCAN+rVV10": 0.0, "optB88-vdW": 0.0, "RPBE": 0.0}, {"member": "CH3CH2OH", "note": "The precursor's carbon has no sink in the model's main runs, so any that stays shuts the face, and limits the growth by assumption. A lack of deposition by the precursor alone, or a window's upper end, is therefore no sign that it's stable. In the other limit, if its carbon can also become graphite with no barrier, which may be too easy, the precursor alone still stops up to 650 °C in rev-vdW-DF2. Other residues, or fragments that don't reach bare C, can still shut the face, so that is no sign of stability either.", "rev-vdW-DF2": 0.0, "r²SCAN+rVV10": 0.0, "optB88-vdW": 0.0, "RPBE": 0.0}, {"member": "CH3OH", "note": "The precursor's carbon has no sink in the model's main runs, so any that stays shuts the face, and limits the growth by assumption. A lack of deposition by the precursor alone, or a window's upper end, is therefore no sign that it's stable. In the other limit, if its carbon can also become graphite with no barrier, which may be too easy, the precursor alone still stops up to 650 °C in rev-vdW-DF2. Other residues, or fragments that don't reach bare C, can still shut the face, so that is no sign of stability either. Near or below the simulated amounts of O*, DFT's layers rebuild the face or react, so their saturation is unsure, and a real face may go on reacting.", "rev-vdW-DF2": 0.0, "r²SCAN+rVV10": 0.0, "optB88-vdW": 0.0, "RPBE": 0.0}, {"member": "H2", "note": "The precursor's carbon has no sink in the model's main runs, so any that stays shuts the face, and limits the growth by assumption. A lack of deposition by the precursor alone, or a window's upper end, is therefore no sign that it's stable. In the other limit, if its carbon can also become graphite with no barrier, which may be too easy, the precursor alone still stops up to 650 °C in rev-vdW-DF2. Other residues, or fragments that don't reach bare C, can still shut the face, so that is no sign of stability either.", "rev-vdW-DF2": 0.0, "r²SCAN+rVV10": 0.0, "optB88-vdW": 0.0, "RPBE": 0.0}, {"member": "H2O", "note": "The precursor's carbon has no sink in the model's main runs, so any that stays shuts the face, and limits the growth by assumption. A lack of deposition by the precursor alone, or a window's upper end, is therefore no sign that it's stable. In the other limit, if its carbon can also become graphite with no barrier, which may be too easy, the precursor alone still stops up to 650 °C in rev-vdW-DF2. Other residues, or fragments that don't reach bare C, can still shut the face, so that is no sign of stability either. Near or below the simulated amounts of O*, DFT's layers rebuild the face or react, so their saturation is unsure, and a real face may go on reacting.", "rev-vdW-DF2": 0.0, "r²SCAN+rVV10": 0.0, "optB88-vdW": 0.0, "RPBE": 0.0}, {"member": "H2O2", "note": "The precursor's carbon has no sink in the model's main runs, so any that stays shuts the face, and limits the growth by assumption. A lack of deposition by the precursor alone, or a window's upper end, is therefore no sign that it's stable. In the other limit, if its carbon can also become graphite with no barrier, which may be too easy, the precursor alone still stops up to 650 °C in rev-vdW-DF2. Other residues, or fragments that don't reach bare C, can still shut the face, so that is no sign of stability either. Growth counts as self-limited at 625 to 650 °C in optB88-vdW, but may not be saturated, since at up to 100 K less the deposit rises steeply with a longer dose. Near or below the simulated amounts of O*, DFT's layers rebuild the face or react, so their saturation is unsure, and a real face may go on reacting.", "rev-vdW-DF2": 0.0, "r²SCAN+rVV10": 0.0, "optB88-vdW": 50.0, "RPBE": 0.0}, {"member": "HCHO", "note": "The precursor's carbon has no sink in the model's main runs, so any that stays shuts the face, and limits the growth by assumption. A lack of deposition by the precursor alone, or a window's upper end, is therefore no sign that it's stable. In the other limit, if its carbon can also become graphite with no barrier, which may be too easy, the precursor alone still stops up to 650 °C in rev-vdW-DF2. Other residues, or fragments that don't reach bare C, can still shut the face, so that is no sign of stability either. In rev-vdW-DF2, r²SCAN+rVV10 and optB88-vdW the equations couldn't be integrated at some temperatures up to 400 °C, which count as giving no growth. Near or below the simulated amounts of O*, DFT's layers rebuild the face or react, so their saturation is unsure, and a real face may go on reacting.", "rev-vdW-DF2": 0.0, "r²SCAN+rVV10": 0.0, "optB88-vdW": 0.0, "RPBE": 0.0}, {"member": "HCOOH", "note": "The precursor's carbon has no sink in the model's main runs, so any that stays shuts the face, and limits the growth by assumption. A lack of deposition by the precursor alone, or a window's upper end, is therefore no sign that it's stable. In the other limit, if its carbon can also become graphite with no barrier, which may be too easy, the precursor alone still stops up to 650 °C in rev-vdW-DF2. Other residues, or fragments that don't reach bare C, can still shut the face, so that is no sign of stability either. Near or below the simulated amounts of O*, DFT's layers rebuild the face or react, so their saturation is unsure, and a real face may go on reacting.", "rev-vdW-DF2": 0.0, "r²SCAN+rVV10": 0.0, "optB88-vdW": 0.0, "RPBE": 0.0}, {"member": "HI and then H2", "note": "The precursor's carbon has no sink in the model's main runs, so any that stays shuts the face, and limits the growth by assumption. A lack of deposition by the precursor alone, or a window's upper end, is therefore no sign that it's stable. In the other limit, if its carbon can also become graphite with no barrier, which may be too easy, the precursor alone still stops up to 650 °C in rev-vdW-DF2. Other residues, or fragments that don't reach bare C, can still shut the face, so that is no sign of stability either.", "rev-vdW-DF2": 0.0, "r²SCAN+rVV10": 0.0, "optB88-vdW": 0.0, "RPBE": 0.0}, {"member": "N2H4", "note": "The precursor's carbon has no sink in the model's main runs, so any that stays shuts the face, and limits the growth by assumption. A lack of deposition by the precursor alone, or a window's upper end, is therefore no sign that it's stable. In the other limit, if its carbon can also become graphite with no barrier, which may be too easy, the precursor alone still stops up to 650 °C in rev-vdW-DF2. Other residues, or fragments that don't reach bare C, can still shut the face, so that is no sign of stability either. Near or below the simulated amounts of NH* and N*, DFT's layers rebuild the face or react, so their saturation is unsure, and a real face may go on reacting.", "rev-vdW-DF2": 0.0, "r²SCAN+rVV10": 0.0, "optB88-vdW": 0.0, "RPBE": 0.0}, {"member": "N2O", "note": "With shared crowding, 0 K. At 300 °C rev-vdW-DF2 favours solid WC after W(CO)6, by 0.21 eV an atom; and W17O47 after N2O, by 1.74 eV an atom. The model keeps such atoms on top, for another dose to remove, so a real film may be less pure, or that solid. The precursor's carbon has no sink in the model's main runs, so any that stays shuts the face, and limits the growth by assumption. A lack of deposition by the precursor alone, or a window's upper end, is therefore no sign that it's stable. In the other limit, if its carbon can also become graphite with no barrier, which may be too easy, the precursor alone still stops up to 650 °C in rev-vdW-DF2. Other residues, or fragments that don't reach bare C, can still shut the face, so that is no sign of stability either. Growth counts as self-limited at 650 °C in rev-vdW-DF2; 650 °C in optB88-vdW, but may not be saturated, since at up to 100 K less the deposit rises steeply with a longer dose. Near or below the simulated amounts of O*, DFT's layers rebuild the face or react, so their saturation is unsure, and a real face may go on reacting.", "rev-vdW-DF2": 125.0, "r²SCAN+rVV10": 75.0, "optB88-vdW": 50.0, "RPBE": 0.0}, {"member": "NH3", "note": "The precursor's carbon has no sink in the model's main runs, so any that stays shuts the face, and limits the growth by assumption. A lack of deposition by the precursor alone, or a window's upper end, is therefore no sign that it's stable. In the other limit, if its carbon can also become graphite with no barrier, which may be too easy, the precursor alone still stops up to 650 °C in rev-vdW-DF2. Other residues, or fragments that don't reach bare C, can still shut the face, so that is no sign of stability either. Near or below the simulated amounts of NH* and N*, DFT's layers rebuild the face or react, so their saturation is unsure, and a real face may go on reacting.", "rev-vdW-DF2": 0.0, "r²SCAN+rVV10": 0.0, "optB88-vdW": 0.0, "RPBE": 0.0}, {"member": "NH3 and then H2", "note": "The precursor's carbon has no sink in the model's main runs, so any that stays shuts the face, and limits the growth by assumption. A lack of deposition by the precursor alone, or a window's upper end, is therefore no sign that it's stable. In the other limit, if its carbon can also become graphite with no barrier, which may be too easy, the precursor alone still stops up to 650 °C in rev-vdW-DF2. Other residues, or fragments that don't reach bare C, can still shut the face, so that is no sign of stability either. Near or below the simulated amounts of NH* and N*, DFT's layers rebuild the face or react, so their saturation is unsure, and a real face may go on reacting.", "rev-vdW-DF2": 0.0, "r²SCAN+rVV10": 0.0, "optB88-vdW": 0.0, "RPBE": 0.0}, {"member": "O2", "note": "With O2 or O3 alone, all 12 checked published processes of Co, Cu, Ni and W gave oxides, which can't grow in these cycles, so the growth of metallic W is probably false. The precursor's carbon has no sink in the model's main runs, so any that stays shuts the face, and limits the growth by assumption. A lack of deposition by the precursor alone, or a window's upper end, is therefore no sign that it's stable. In the other limit, if its carbon can also become graphite with no barrier, which may be too easy, the precursor alone still stops up to 650 °C in rev-vdW-DF2. Other residues, or fragments that don't reach bare C, can still shut the face, so that is no sign of stability either. Growth counts as self-limited at 625 to 650 °C in optB88-vdW, but may not be saturated, since at up to 100 K less the deposit rises steeply with a longer dose. Near or below the simulated amounts of O*, DFT's layers rebuild the face or react, so their saturation is unsure, and a real face may go on reacting.", "rev-vdW-DF2": 0.0, "r²SCAN+rVV10": 0.0, "optB88-vdW": 50.0, "RPBE": 0.0}, {"member": "O2 and then CH3OH", "note": "With shared crowding, 0 K. At 325 °C rev-vdW-DF2 favours solid WC after W(CO)6, by 0.35 eV an atom; and W17O47 after O2, by 1.73 eV an atom; and WC after CH3OH, by 0.37 eV an atom. The model keeps such atoms on top, for another dose to remove, so a real film may be less pure, or that solid. At 575 to 650 °C in optB88-vdW the deposit rises in step with the precursor's dose, though the precursor alone deposits almost nothing. That run has only the shared steps, and may crowd the precursor's own O, N or Si differently, so either result may be false. The precursor's carbon has no sink in the model's main runs, so any that stays shuts the face, and limits the growth by assumption. A lack of deposition by the precursor alone, or a window's upper end, is therefore no sign that it's stable. In the other limit, if its carbon can also become graphite with no barrier, which may be too easy, the precursor alone still stops up to 650 °C in rev-vdW-DF2. Other residues, or fragments that don't reach bare C, can still shut the face, so that is no sign of stability either. Near or below the simulated amounts of O*, DFT's layers rebuild the face or react, so their saturation is unsure, and a real face may go on reacting.", "rev-vdW-DF2": 175.0, "r²SCAN+rVV10": 275.0, "optB88-vdW": 275.0, "RPBE": 0.0}, {"member": "O2 and then H2", "note": "The precursor's carbon has no sink in the model's main runs, so any that stays shuts the face, and limits the growth by assumption. A lack of deposition by the precursor alone, or a window's upper end, is therefore no sign that it's stable. In the other limit, if its carbon can also become graphite with no barrier, which may be too easy, the precursor alone still stops up to 650 °C in rev-vdW-DF2. Other residues, or fragments that don't reach bare C, can still shut the face, so that is no sign of stability either. Growth counts as self-limited at 625 to 650 °C in optB88-vdW, but may not be saturated, since at up to 100 K less the deposit rises steeply with a longer dose. Near or below the simulated amounts of O*, DFT's layers rebuild the face or react, so their saturation is unsure, and a real face may go on reacting.", "rev-vdW-DF2": 0.0, "r²SCAN+rVV10": 0.0, "optB88-vdW": 50.0, "RPBE": 0.0}, {"member": "O2 and then NH3", "note": "The precursor's carbon has no sink in the model's main runs, so any that stays shuts the face, and limits the growth by assumption. A lack of deposition by the precursor alone, or a window's upper end, is therefore no sign that it's stable. In the other limit, if its carbon can also become graphite with no barrier, which may be too easy, the precursor alone still stops up to 650 °C in rev-vdW-DF2. Other residues, or fragments that don't reach bare C, can still shut the face, so that is no sign of stability either. Growth counts as self-limited at 625 to 650 °C in optB88-vdW, but may not be saturated, since at up to 100 K less the deposit rises steeply with a longer dose. Near or below the simulated amounts of O*, DFT's layers rebuild the face or react, so their saturation is unsure, and a real face may go on reacting.", "rev-vdW-DF2": 0.0, "r²SCAN+rVV10": 0.0, "optB88-vdW": 50.0, "RPBE": 0.0}, {"member": "O3", "note": "With O2 or O3 alone, all 12 checked published processes of Co, Cu, Ni and W gave oxides, which can't grow in these cycles, so the growth of metallic W is probably false. The precursor's carbon has no sink in the model's main runs, so any that stays shuts the face, and limits the growth by assumption. A lack of deposition by the precursor alone, or a window's upper end, is therefore no sign that it's stable. In the other limit, if its carbon can also become graphite with no barrier, which may be too easy, the precursor alone still stops up to 650 °C in rev-vdW-DF2. Other residues, or fragments that don't reach bare C, can still shut the face, so that is no sign of stability either. Growth counts as self-limited at 625 to 650 °C in optB88-vdW, but may not be saturated, since at up to 100 K less the deposit rises steeply with a longer dose. Near or below the simulated amounts of O*, DFT's layers rebuild the face or react, so their saturation is unsure, and a real face may go on reacting.", "rev-vdW-DF2": 0.0, "r²SCAN+rVV10": 0.0, "optB88-vdW": 50.0, "RPBE": 0.0}, {"member": "O3 and then H2", "note": "The precursor's carbon has no sink in the model's main runs, so any that stays shuts the face, and limits the growth by assumption. A lack of deposition by the precursor alone, or a window's upper end, is therefore no sign that it's stable. In the other limit, if its carbon can also become graphite with no barrier, which may be too easy, the precursor alone still stops up to 650 °C in rev-vdW-DF2. Other residues, or fragments that don't reach bare C, can still shut the face, so that is no sign of stability either. Growth counts as self-limited at 625 to 650 °C in optB88-vdW, but may not be saturated, since at up to 100 K less the deposit rises steeply with a longer dose. Near or below the simulated amounts of O*, DFT's layers rebuild the face or react, so their saturation is unsure, and a real face may go on reacting.", "rev-vdW-DF2": 0.0, "r²SCAN+rVV10": 0.0, "optB88-vdW": 50.0, "RPBE": 0.0}, {"member": "chd", "note": "The precursor's carbon has no sink in the model's main runs, so any that stays shuts the face, and limits the growth by assumption. A lack of deposition by the precursor alone, or a window's upper end, is therefore no sign that it's stable. In the other limit, if its carbon can also become graphite with no barrier, which may be too easy, the precursor alone still stops up to 650 °C in rev-vdW-DF2. Other residues, or fragments that don't reach bare C, can still shut the face, so that is no sign of stability either.", "rev-vdW-DF2": 0.0, "r²SCAN+rVV10": 0.0, "optB88-vdW": 0.0, "RPBE": 0.0}], "agreement": {"margin": 25.0, "all methods but RPBE": {"on_each_member's_sign": {"agree": 2, "disagree": 0, "too_close_to_tell": 21}, "on_each_pair's_order": {"agree": 37, "disagree": 0, "too_close_to_tell": 216}}, "all methods": {"on_each_member's_sign": {"agree": 0, "disagree": 0, "too_close_to_tell": 23}, "on_each_pair's_order": {"agree": 0, "disagree": 0, "too_close_to_tell": 253}}, "r²SCAN+rVV10 against rev-vdW-DF2": {"on_each_member's_sign": {"agree": 2, "disagree": 0, "too_close_to_tell": 21}, "on_each_pair's_order": {"agree": 43, "disagree": 0, "too_close_to_tell": 210}, "mean_difference": 2.17, "mean_absolute_difference_as_percent_of_the_mean_size": null, "mean_absolute_difference_in_changes_between_members_as_percent_of_their_mean_size": 52.0}, "optB88-vdW against rev-vdW-DF2": {"on_each_member's_sign": {"agree": 2, "disagree": 0, "too_close_to_tell": 21}, "on_each_pair's_order": {"agree": 37, "disagree": 0, "too_close_to_tell": 216}, "mean_difference": 14.1, "mean_absolute_difference_as_percent_of_the_mean_size": null, "mean_absolute_difference_in_changes_between_members_as_percent_of_their_mean_size": 131.5}, "RPBE against rev-vdW-DF2": {"on_each_member's_sign": {"agree": 0, "disagree": 0, "too_close_to_tell": 23}, "on_each_pair's_order": {"agree": 0, "disagree": 0, "too_close_to_tell": 253}, "mean_difference": -13.0, "mean_absolute_difference_as_percent_of_the_mean_size": null, "mean_absolute_difference_in_changes_between_members_as_percent_of_their_mean_size": 100.0}}}]}